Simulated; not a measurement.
{"formula": "Cm4NiRh3", "space_group": "Pmm2", "property": "Bader charges", "method": {"name": "r²SCAN, with Bader's analysis of the density", "program": "our DFT code", "known_error": "In our tests on over 100 crystals, our DFT code's and VASP's mean charges of an element differed by 0.01 e in the median, and by about 0.3 e at most, in perchlorates, where our DFT code's match a calculation with all the electrons."}, "notes": ["Sites are numbered by element in the order of the structure's list, and are given only where an element's atoms differ by 0.05 e or more.", "A Bader charge is not an oxidation state: in a salt it's usually smaller, and in an alloy it also counts how the atoms share the space.", "Our own script averages the atoms' charges, and gives any maximum of the density on a bond between two like atoms of a non-metal or metalloid to those atoms.", "Electrons between the atoms, as in an electride, count as an atom's unless the density has a maximum there.", "The values leave out spin–orbit coupling.", "The remaining notes are on the crystal's structure and ground state.", "Nearly all the compounds of Cm from which the hull is built are copies of like elements' compounds, so a missing competing phase is likelier than usual.", "r²SCAN can choose the wrong magnetic order in a metal."], "structure": {"cell": {"a": 3.872, "b": 4.103, "c": 10.746}, "sites": [["Cm", "1a", 0, 0, 0], ["Cm", "1b", 0, 0.5, 0.2823], ["Cm", "1c", 0.5, 0, 0.502], ["Cm", "1d", 0.5, 0.5, 0.7816], ["Ni", "1a", 0, 0, 0.7186], ["Rh", "1b", 0, 0.5, 0.5667], ["Rh", "1c", 0.5, 0, 0.231], ["Rh", "1d", 0.5, 0.5, 0.0486]], "relaxed_in": "r²SCAN", "starting_structure": "a guess, made by putting other elements into another crystal's structure, with its cell estimated from like compounds, by learned potentials and a fit to DFT's volumes"}, "values": {"mean_charges_e": {"Cm": 1.17, "Ni": -0.91, "Rh": -1.26}, "charges_of_unlike_sites_e": {"Cm1": 1.18, "Cm2": 1.2, "Cm3": 1.17, "Cm4": 1.14, "Rh1": -1.31, "Rh2": -1.24, "Rh3": -1.23}, "mean_basin_volumes_Å3": {"Cm": 21.0, "Ni": 18.6, "Rh": 22.7}}, "ground_state": {"method": "r²SCAN", "program": "our DFT code", "energy_above_hull_meV_per_atom": 8, "magnetic_order": "antiferromagnetic"}, "run_times": {"this_property": ["Our DFT code, r²SCAN single point with Bader charges (16 atoms, 288 k-points, spin-polarised): 87 s on 16 vCPUs (AMD EPYC)."]}}